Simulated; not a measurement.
{"material": "R-3m As(0001) on Fm-3m ScN(100)", "family": "metals on semiconductors and insulators", "design": {"substrate": "ScN", "film": "As", "fit": 1}, "method": "One abrupt interface between two stoichiometric slabs in vacuum, at 0 K, with the film strained to the substrate. Indices are on the axes of each space group's standard setting. Each crystal was relaxed beforehand in r²SCAN+rVV10 in VASP. The learned potential PET-MAD ranked its faces and endings, and with D3 chose the arrangement, and but for magnetic metals and some other magnets set the film's thinning and inner displacements and each slab's far face, which DFT holds as they are. r²SCAN+rVV10 in our DFT code (PAW, 480 eV, dipole correction) relaxed up to 6 Å on each side of the interface, and the same atoms of each slab alone, for up to three pairs of endings. The values are those of the pair with the highest work of separation less the cost of its two cuts, which is the potential's less what the bare slabs gain in DFT. Band edges are those of the unstrained bulk crystals in HSE06, plus any spin–orbit shift from r²SCAN in VASP, lined up by the atoms' potentials in each slab's middle, and followed to the interface along any field there.", "check_against_measurements": {"summary": "The barriers were compared with published measurements on 249 pairs, whatever face was measured and with a pair's two barriers related by its measured gap, and were 0.45 eV off for electrons and 0.53 for holes (root mean square), with the largest misses on wide gaps. Their differences between two substrates under one metal beat predicting none, though for electrons only narrowly without the gaps of over 5 eV, but those between two metals on one substrate didn't: they were 0.44 eV off against 0.38, though 70% of those measured at 0.2 eV or more had the right sign. The works were compared with those of 62 pairs, mostly from liquid drops on ceramics or glass and then raised by 28% (the median by which the solid metals' calculated surface energies exceed their liquids' measured surface tensions), and were 0.76 J/m² too high on average, most of all on nitrides, SiC and diamond, and their differences were worse than predicting none (1.04 against 0.54 J/m²). The dipole is unchecked. Where two metals' barriers were calculated to differ by 0.65 eV or more, the measured difference was typically a third of that, so a ranking of metals is the calculation's, and may not hold in real contacts. The 25 electron barriers that were calculated at 0.6 eV or less, with 1.5 eV or more for holes, were 0.5 eV too low on average. About a fifth of the library was added after this comparison: most of its magnets, ordered alloys and semimetals, every crystal of over 24 atoms, and those with Pr, Nd or a noble gas. Eleven electron barriers with those metals, seven of them Cr's, were then 0.77 eV off, or 0.43 without Cr on BN, which was 2.2 eV too low. Three more were stopped unfinished.", "properties": {"electron barrier": {"bar": "missed, with an error in a change of substrate of 0.63 eV, against a bar of 0.40 and 1.31 for predicting no change", "least_change_taken_as_resolved": "0.65 eV"}, "hole barrier": {"bar": "missed, with an error in a change of substrate of 0.80 eV, against a bar of 0.40 and 1.71 for predicting no change", "least_change_taken_as_resolved": "0.8 eV"}}, "failed": {"a barrier's change between two metals on one substrate": "an error of 0.44 eV, against a bar of 0.40 and 0.38 for predicting no change", "work of separation": "an error in a change of 1.04 J/m², against a bar of 0.45 and 0.54 for predicting no change"}}, "known_limit": "Against measurements of liquid metals on crystals with a gap, this method's works of separation did worse than predicting no change. They are those of ideal, clean faces, and can be many times the measured ones, above all on diamond, SiC and nitrides. Our DFT code often warns that a k-mesh, which is shifted off Γ, lacks the crystal's symmetry. For 107 bulk crystals with that warning, the HSE06 gaps were within 0.1 eV of VASP's. Its effect on the slabs is untested.", "warnings": ["Nothing tests how far the two crystals would react in time, or whether this interface could be grown. Other faces, endings or oxygen contents can give very different values."], "caution": "Some of these results are doubtful; see the notes after them.", "substrate": {"formula": "ScN", "space_group": "Fm-3m", "lattice_lengths_A": [4.503, 4.503, 4.503], "face": "(100)", "cells_in_the_ending": 1, "outer_planes_before_relaxing": "ScN, ScN at 2.3 Å", "on_the_relaxed_bare_face": "each element's outermost atom lies at a depth of 0.0 Å for N and 0.0 Å for Sc", "hse06_gap_eV": 0.92, "r2scan_rvv10_gap_without_spin_orbit_coupling_eV": 0.32, "spin_orbit_coupling_included": false, "bare_ionisation_energy_eV": 4.22, "bare_electron_affinity_eV": 3.29}, "film": {"formula": "As", "space_group": "R-3m", "lattice_lengths_A": [3.765, 3.765, 10.711], "face": "(0001)", "cells_in_the_ending": 1, "outer_planes_before_relaxing": "As, As at 1.3 Å", "note": "The lattice lengths are the unstrained crystal's, and the bare levels the strained film's.", "bare_work_function_eV": 4.45}, "fit": "5 cells of As(0001) on 6 of ScN(100), with [10-10] along [011], in 60.8 Å² and 160 atoms; the film is strained by +1.5% and −2.4% in the plane and +1.4% along its normal", "values": {"electron_barrier_eV": 0.52, "hole_barrier_eV": 0.4, "work_of_separation_J_per_m2": 0.59, "shortest_distance_across_A": 2.99, "interface_dipole_eV": 0.63}, "standard_errors": {"electron_barrier_eV": 0.2, "hole_barrier_eV": 0.2, "interface_dipole_eV": 0.2}, "definitions": {"electron_barrier_eV": "The substrate's conduction edge less the Fermi level.", "hole_barrier_eV": "The Fermi level less the substrate's valence edge.", "work_of_separation_J_per_m2": "The energy to part the interface into two relaxed slabs, with the film still strained.", "shortest_distance_across_A": "The shortest distance between an atom of the substrate and one of the film.", "interface_dipole_eV": "How far joining raises the film's levels against the substrate's, from where a common vacuum level puts them.", "standard_errors": "Rough allowances for tied endings, a field in a slab, charge in r²SCAN's bands or a semimetal's gap on the k-mesh. They aren't statistical, and leave out the method's own error."}, "search": ["the learned potential PET-MAD, with D3's dispersion, relaxed 32 placings, and has a work of separation of 0.82 J/m² for this one", "ScN ends, before relaxing and in one cell of its face, in ScN, ScN at 2.3 Å", "As ends, before relaxing and in one cell of its face, in As, As at 1.3 Å"], "other_endings": [], "bonding": "shortest distance across 2.99 Å (As–Sc, the film's atom first); contacts within 1.17 times their covalent radii and 0.7 Å of both atoms' shortest: As–Sc 8.2 per nm² at 2.99–3.20 Å", "structure": {"cell_A": [[-6.369, 0.0, 0.0], [-3.184, -9.553, 0.0], [0.0, 0.0, 50.4]], "symbols": "Sc N Sc N Sc N Sc N Sc N Sc N Sc N Sc N Sc N Sc N Sc N Sc N Sc N Sc N Sc N Sc N Sc N Sc N Sc N Sc N Sc N Sc N Sc N Sc N Sc N Sc N Sc N Sc N Sc N Sc N Sc N Sc N Sc N Sc N Sc N Sc N Sc N Sc N Sc N Sc N Sc N Sc N Sc N Sc N Sc N Sc N Sc N Sc N Sc N Sc N Sc N Sc N Sc N Sc N Sc N Sc N Sc N Sc N Sc N Sc N As As As As As As As As As As As As As As As As As As As As As As As As As As As As As As As As As As As As As As As As", "substrate_atoms": 120, "positions_from_the_learned_potential_A": [[-4.78, -4.78, 7.47], [-6.37, -6.37, 7.45], [-6.37, -6.37, 9.65], [-4.78, -4.78, 9.63], [-4.78, -4.78, 11.87], [-6.37, -6.37, 11.87], [-6.37, -6.37, 14.12], [-4.78, -4.78, 14.12], [-4.78, -4.78, 16.37], [-6.37, -6.37, 16.37], [-6.37, -6.37, 18.62], [-4.78, -4.78, 18.62], [-4.78, -4.78, 20.87], [-6.37, -6.37, 20.87], [-6.37, -6.37, 23.09], [-4.78, -4.78, 23.08], [-4.78, -4.78, 25.33], [-6.37, -6.36, 25.32], [-6.37, -6.37, 27.53], [-4.78, -4.78, 27.49], [-4.78, -1.59, 7.47], [-6.37, -3.19, 7.45], [-6.37, -3.18, 9.65], [-4.78, -1.59, 9.63], [-4.78, -1.59, 11.87], [-6.37, -3.18, 11.87], [-6.37, -3.18, 14.12], [-4.78, -1.59, 14.12], [-4.78, -1.59, 16.37], [-6.37, -3.18, 16.37], [-6.37, -3.18, 18.62], [-4.78, -1.59, 18.62], [-4.78, -1.59, 20.87], [-6.37, -3.18, 20.87], [-6.37, -3.18, 23.09], [-4.78, -1.59, 23.08], [-4.77, -1.59, 25.32], [-6.37, -3.18, 25.33], [-6.37, -3.18, 27.52], [-4.77, -1.59, 27.48], [-7.96, -4.78, 7.47], [-3.18, -6.37, 7.45], [-3.18, -6.37, 9.65], [-1.59, -4.78, 9.63], [-7.96, -4.78, 11.87], [-3.18, -6.37, 11.87], [-3.18, -6.37, 14.12], [-1.59, -4.78, 14.12], [-1.59, -4.78, 16.37], [-3.18, -6.37, 16.37], [-3.18, -6.37, 18.62], [-7.96, -4.78, 18.62], [-7.96, -4.78, 20.87], [-3.18, -6.37, 20.87], [-3.18, -6.37, 23.09], [-1.59, -4.78, 23.08], [-7.96, -4.78, 25.33], [-3.18, -6.37, 25.33], [-3.19, -6.38, 27.52], [-1.59, -4.77, 27.49], [-1.59, -1.59, 7.47], [-3.18, -3.19, 7.45], [-3.18, -3.18, 9.65], [-1.59, -1.59, 9.63], [-1.59, -1.59, 11.87], [-3.18, -3.18, 11.87], [-3.18, -3.18, 14.12], [-1.59, -1.59, 14.12], [-1.59, -1.59, 16.37], [-3.18, -3.18, 16.37], [-3.18, -3.18, 18.62], [-1.59, -1.59, 18.62], [-1.59, -1.59, 20.87], [-3.18, -3.18, 20.87], [-3.18, -3.19, 23.09], [-1.59, -1.59, 23.08], [-1.6, -1.59, 25.32], [-3.19, -3.19, 25.32], [-3.18, -3.19, 27.53], [-1.6, -1.59, 27.47], [-4.78, -7.96, 7.47], [-3.18, -0.0, 7.45], [-6.37, -9.55, 9.65], [-4.78, -7.96, 9.63], [-4.78, -7.96, 11.87], [-3.18, 0.0, 11.87], [-6.37, -9.55, 14.12], [-4.78, -7.96, 14.12], [-4.78, -7.96, 16.37], [-6.37, -9.55, 16.37], [-3.18, 0.0, 18.62], [-4.78, -7.96, 18.62], [-4.78, -7.96, 20.87], [-3.18, 0.0, 20.87], [-3.18, -0.0, 23.09], [-4.77, -7.96, 23.08], [-4.78, -7.96, 25.32], [-6.37, -9.55, 25.31], [-6.36, -9.55, 27.52], [-4.79, -7.96, 27.47], [-7.96, -7.96, 7.47], [-6.37, -0.0, 7.45], [-9.55, -9.55, 9.65], [-7.96, -7.96, 9.63], [-7.96, -7.96, 11.87], [0.0, 0.0, 11.87], [-3.18, -9.55, 14.12], [-7.96, -7.96, 14.12], [-7.96, -7.96, 16.37], [-3.18, -9.55, 16.37], [-9.55, -9.55, 18.62], [-7.96, -7.96, 18.62], [-7.96, -7.96, 20.87], [-9.55, -9.55, 20.87], [-6.37, -0.0, 23.09], [-7.96, -7.96, 23.08], [-7.96, -7.96, 25.32], [-9.55, -9.55, 25.33], [-0.0, -0.0, 27.49], [-7.95, -7.96, 27.48], [-2.4, -1.92, 42.95], [-3.44, -0.01, 41.66], [-7.63, -7.65, 39.3], [-2.3, -1.92, 38.02], [-3.38, -0.01, 35.69], [-7.61, -7.65, 34.4], [-2.17, -1.91, 31.77], [-3.18, -0.0, 30.46], [-5.58, -3.83, 42.95], [-6.63, -1.92, 41.66], [-1.26, -0.01, 39.3], [-5.49, -3.83, 38.02], [-6.56, -1.92, 35.69], [-1.23, -0.01, 34.4], [-5.34, -3.84, 31.73], [-6.43, -1.97, 30.43], [-5.58, -7.65, 42.95], [-6.63, -5.74, 41.66], [-7.63, -3.83, 39.3], [-5.49, -7.65, 38.02], [-6.56, -5.74, 35.69], [-7.6, -3.83, 34.4], [-5.35, -7.65, 31.76], [-6.39, -5.76, 30.46], [-2.4, -5.74, 42.95], [-3.44, -3.83, 41.66], [-4.45, -1.92, 39.3], [-2.3, -5.74, 38.02], [-3.38, -3.83, 35.69], [-4.42, -1.92, 34.4], [-2.16, -5.72, 31.73], [-3.2, -3.79, 30.46], [-5.58, -0.01, 42.95], [-3.44, -7.65, 41.66], [-4.45, -5.74, 39.3], [-5.49, -0.01, 38.02], [-3.38, -7.65, 35.69], [-4.42, -5.74, 34.4], [-5.35, -0.01, 31.65], [-3.24, -7.59, 30.43]], "relaxed_positions_A": [[-4.78, -4.78, 7.47], [-6.37, -6.37, 7.45], [-6.37, -6.37, 9.65], [-4.78, -4.78, 9.63], [-4.78, -4.78, 11.87], [-6.37, -6.37, 11.87], [-6.37, -6.37, 14.12], [-4.78, -4.78, 14.12], [-4.78, -4.78, 16.37], [-6.37, -6.37, 16.37], [-6.37, -6.37, 18.62], [-4.78, -4.78, 18.62], [-4.78, -4.78, 20.87], [-6.37, -6.37, 20.87], [-6.37, -6.37, 23.11], [-4.78, -4.78, 23.11], [-4.78, -4.78, 25.36], [-6.37, -6.37, 25.36], [-6.38, -6.36, 27.56], [-4.78, -4.78, 27.54], [-4.78, -1.59, 7.47], [-6.37, -3.19, 7.45], [-6.37, -3.18, 9.65], [-4.78, -1.59, 9.63], [-4.78, -1.59, 11.87], [-6.37, -3.18, 11.87], [-6.37, -3.18, 14.12], [-4.78, -1.59, 14.12], [-4.78, -1.59, 16.37], [-6.37, -3.18, 16.37], [-6.37, -3.18, 18.62], [-4.78, -1.59, 18.62], [-4.78, -1.59, 20.87], [-6.37, -3.18, 20.87], [-6.37, -3.18, 23.11], [-4.78, -1.59, 23.11], [-4.78, -1.59, 25.36], [-6.37, -3.18, 25.37], [-6.38, -3.17, 27.56], [-4.78, -1.59, 27.54], [-7.96, -4.78, 7.47], [-3.18, -6.37, 7.45], [-3.18, -6.37, 9.65], [-1.59, -4.78, 9.63], [-7.96, -4.78, 11.87], [-3.18, -6.37, 11.87], [-3.18, -6.37, 14.12], [-1.59, -4.78, 14.12], [-1.59, -4.78, 16.37], [-3.18, -6.37, 16.37], [-3.18, -6.37, 18.62], [-7.96, -4.78, 18.62], [-7.96, -4.78, 20.87], [-3.18, -6.37, 20.87], [-3.19, -6.37, 23.11], [-1.59, -4.78, 23.11], [-7.96, -4.78, 25.36], [-3.19, -6.37, 25.37], [-3.19, -6.38, 27.56], [-1.59, -4.78, 27.54], [-1.59, -1.59, 7.47], [-3.18, -3.19, 7.45], [-3.18, -3.18, 9.65], [-1.59, -1.59, 9.63], [-1.59, -1.59, 11.87], [-3.18, -3.18, 11.87], [-3.18, -3.18, 14.12], [-1.59, -1.59, 14.12], [-1.59, -1.59, 16.37], [-3.18, -3.18, 16.37], [-3.18, -3.18, 18.62], [-1.59, -1.59, 18.62], [-1.59, -1.59, 20.87], [-3.18, -3.18, 20.87], [-3.19, -3.19, 23.11], [-1.59, -1.59, 23.11], [-1.6, -1.59, 25.36], [-3.19, -3.19, 25.36], [-3.19, -3.19, 27.57], [-1.6, -1.59, 27.53], [-4.78, -7.96, 7.47], [-3.18, -0.0, 7.45], [-6.37, -9.55, 9.65], [-4.78, -7.96, 9.63], [-4.78, -7.96, 11.87], [-3.18, 0.0, 11.87], [-6.37, -9.55, 14.12], [-4.78, -7.96, 14.12], [-4.78, -7.96, 16.37], [-6.37, -9.55, 16.37], [-3.18, 0.0, 18.62], [-4.78, -7.96, 18.62], [-4.78, -7.96, 20.87], [-3.18, 0.0, 20.87], [-3.19, -0.0, 23.11], [-4.78, -7.96, 23.11], [-4.78, -7.96, 25.36], [-6.37, -9.55, 25.35], [-6.37, -9.55, 27.56], [-4.78, -7.96, 27.53], [-7.96, -7.96, 7.47], [-6.37, -0.0, 7.45], [-9.55, -9.55, 9.65], [-7.96, -7.96, 9.63], [-7.96, -7.96, 11.87], [0.0, 0.0, 11.87], [-3.18, -9.55, 14.12], [-7.96, -7.96, 14.12], [-7.96, -7.96, 16.37], [-3.18, -9.55, 16.37], [-9.55, -9.55, 18.62], [-7.96, -7.96, 18.62], [-7.96, -7.96, 20.87], [-9.55, -9.55, 20.87], [-6.37, -0.0, 23.11], [-7.96, -7.96, 23.11], [-7.96, -7.96, 25.36], [-9.56, -9.55, 25.37], [-0.0, 0.0, 27.54], [-7.96, -7.96, 27.54], [-2.35, -1.9, 42.71], [-3.4, 0.01, 41.41], [-7.59, -7.64, 39.06], [-2.26, -1.9, 37.78], [-3.34, 0.0, 35.44], [-7.56, -7.63, 34.16], [-2.16, -1.92, 31.85], [-3.18, -0.01, 30.55], [-5.54, -3.81, 42.71], [-6.58, -1.9, 41.41], [-1.22, 0.0, 39.06], [-5.44, -3.82, 37.78], [-6.52, -1.91, 35.44], [-1.19, 0.01, 34.16], [-5.35, -3.85, 31.82], [-6.43, -1.97, 30.51], [-5.54, -7.64, 42.71], [-6.58, -5.73, 41.41], [-7.59, -3.82, 39.06], [-5.44, -7.64, 37.78], [-6.52, -5.73, 35.44], [-7.56, -3.81, 34.16], [-5.35, -7.66, 31.85], [-6.39, -5.77, 30.55], [-2.35, -5.73, 42.71], [-3.4, -3.81, 41.41], [-4.4, -1.91, 39.06], [-2.26, -5.73, 37.78], [-3.34, -3.82, 35.44], [-4.38, -1.9, 34.16], [-2.16, -5.73, 31.82], [-3.2, -3.8, 30.55], [-5.54, 0.01, 42.71], [-3.4, -7.64, 41.41], [-4.4, -5.73, 39.06], [-5.44, 0.01, 37.78], [-3.34, -7.64, 35.44], [-4.38, -5.72, 34.16], [-5.36, -0.01, 31.75], [-3.24, -7.61, 30.51]], "largest_force_eV_per_A": 0.017}, "notes_on_the_results": {"warnings": ["The Fermi level has reached r²SCAN's own valence band, whose carriers hold it back, so the barriers are less sure. The edges are read just behind the relaxed atoms.", "As has few states at its Fermi level, which its faces, strain or doping can therefore move, and it's calculated without spin–orbit coupling."]}, "run_times": ["structure search with the learned potential PET-MAD and D3 (160 atoms): 140 s on 16 vCPUs (AMD EPYC).", "r²SCAN+rVV10 potentials and edges of a bulk crystal in our DFT code (2 atoms): 3 s on 16 vCPUs (AMD EPYC).", "HSE06 band edges of a bulk crystal in our DFT code (2 atoms): 4 s on 16 vCPUs (AMD EPYC).", "r²SCAN+rVV10 relaxation of a slab in our DFT code, 3 runs (40 to 160 atoms): 52 to 523 s each on 16 vCPUs (Intel Xeon).", "r²SCAN+rVV10 single point of a slab in our DFT code, 2 runs (120 to 160 atoms): 289 to 492 s each on 60 vCPUs (AMD EPYC, Intel Xeon).", "r²SCAN+rVV10 single point of a slab in our DFT code (40 atoms): 71 s on 16 vCPUs (AMD EPYC)."]}